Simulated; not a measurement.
{"material": "amorphous Al₅₂Si₂₅Y₂₃ oxide", "family": "silicate, aluminate and oxynitride glasses", "design": {"Al": 52, "Mg": 0, "Sr": 0, "La": 0, "Y": 23, "Sc": 0, "Ta": 0, "Ti": 0, "nitrogen": 0}, "nominal_atomic_percent": {"Al": 19.81, "Si": 9.52, "Y": 8.76, "O": 61.91}, "method": "One small cell of this glass, which a learned potential quenched from the melt. r²SCAN in the DFT code relaxed the atoms without spin, in a cell whose volume the potential had set, and HSE06 was run on the result. A gap lies between a cell's highest filled and lowest empty levels at Γ, so tail and defect states count. The formation energy is from the elements' crystals and O₂ and N₂ molecules, with no correction. The quench is many orders of magnitude faster than any real melt's, and the glass has no hydrogen or pores, so a deposited film may be denser or lighter. This composition may crystallise or unmix when it is really melted.", "check_against_measurements": "None of these values has been checked against measurements.", "atoms_in_the_cell": {"Al": 17, "O": 50, "Si": 7, "Y": 7}, "shows_crystalline_order": false, "formation_energy_ev_per_atom": -3.236, "r2scan_gap_ev": 4.381, "hse06_gap_ev": 5.444, "relaxation": {"converged": true, "steps": 6, "energy_change_ev": -0.072, "largest_force_left_ev_per_angstrom": 0.043}, "structure_from_the_learned_potential": {"cubic_cell_side_angstrom": 10.122, "positions_angstrom": {"Al": [[7.244, 8.807, 5.023], [4.66, 3.177, 3.75], [1.872, 1.128, 6.505], [0.936, 8.244, 5.916], [5.225, 4.7, 8.383], [6.929, 1.984, 7.66], [8.89, 3.614, 2.615], [2.653, 1.617, 9.516], [1.328, 3.278, 4.424], [2.464, 4.289, 7.431], [4.907, 3.323, 0.836], [7.9, 8.205, 10.085], [3.424, 8.815, 1.039], [9.07, 1.503, 5.089], [0.556, 6.47, 9.449], [3.246, 5.611, 0.378], [5.048, 0.786, 5.85]], "O": [[7.363, 7.507, 3.829], [9.534, 3.752, 0.654], [6.458, 8.373, 9.002], [0.972, 5.333, 8.081], [7.404, 8.089, 6.574], [8.95, 6.599, 9.562], [3.518, 4.863, 8.906], [8.139, 1.955, 6.47], [7.987, 2.203, 2.101], [3.012, 3.122, 4.208], [9.167, 9.279, 9.25], [10.075, 0.117, 2.12], [5.73, 4.598, 3.89], [7.516, 2.025, 9.272], [9.767, 7.595, 2.501], [4.363, 2.229, 9.707], [10.053, 6.866, 6.127], [1.327, 8.011, 9.204], [4.663, 9.375, 2.214], [8.222, 0.068, 4.475], [1.021, 0.727, 9.357], [7.338, 7.135, 1.348], [0.908, 9.649, 7.106], [4.009, 4.658, 1.621], [2.094, 8.652, 2.194], [3.754, 5.199, 6.489], [6.142, 3.547, 7.413], [8.76, 4.707, 6.969], [8.9, 3.112, 4.327], [8.386, 5.29, 2.842], [3.313, 0.454, 5.759], [4.328, 6.956, 4.355], [0.741, 1.732, 5.275], [4.831, 7.606, 6.933], [3.418, 10.018, 9.878], [1.154, 4.401, 5.859], [2.346, 2.435, 7.689], [2.545, 7.623, 5.918], [5.638, 9.589, 4.802], [5.716, 0.727, 7.464], [5.164, 2.316, 2.247], [0.698, 3.776, 2.755], [5.632, 2.15, 4.892], [5.991, 4.408, 10.037], [7.316, 9.827, 0.893], [0.947, 9.031, 4.361], [1.438, 5.463, 0.616], [3.927, 7.149, 0.761], [1.93, 2.819, 0.51], [6.42, 5.976, 8.022]], "Si": [[0.576, 8.939, 2.764], [0.979, 3.919, 1.127], [3.887, 6.718, 5.924], [0.602, 9.399, 8.765], [8.311, 6.884, 2.652], [6.317, 7.541, 7.606], [0.058, 5.365, 6.651]], "Y": [[7.164, 3.93, 5.431], [5.612, 0.314, 9.664], [9.073, 1.142, 0.482], [6.563, 0.665, 2.828], [3.461, 9.028, 4.091], [5.406, 6.297, 2.533], [7.999, 4.584, 9.171]]}}, "structure_relaxed_by_dft": {"cubic_cell_side_angstrom": 10.122, "positions_angstrom": {"Al": [[7.248, 8.808, 5.039], [4.657, 3.171, 3.734], [1.872, 1.143, 6.49], [0.942, 8.251, 5.923], [5.231, 4.676, 8.401], [6.939, 1.971, 7.651], [8.874, 3.614, 2.62], [2.673, 1.6, 9.543], [1.324, 3.285, 4.406], [2.456, 4.3, 7.43], [4.918, 3.297, 0.838], [7.9, 8.215, 10.104], [3.432, 8.798, 1.052], [9.07, 1.518, 5.09], [0.554, 6.474, 9.442], [3.249, 5.581, 0.388], [5.056, 0.789, 5.84]], "O": [[7.38, 7.495, 3.854], [9.536, 3.726, 0.594], [6.453, 8.351, 9.019], [0.977, 5.339, 8.067], [7.391, 8.086, 6.59], [8.953, 6.592, 9.575], [3.519, 4.846, 8.91], [8.153, 1.993, 6.473], [7.97, 2.21, 2.097], [3.003, 3.118, 4.19], [9.168, 9.29, 9.26], [10.114, 0.169, 2.139], [5.728, 4.594, 3.856], [7.469, 1.976, 9.28], [9.743, 7.658, 2.487], [4.374, 2.233, 9.683], [10.044, 6.886, 6.131], [1.318, 8.011, 9.17], [4.683, 9.289, 2.237], [8.224, 0.075, 4.491], [1.044, 0.719, 9.358], [7.322, 7.161, 1.37], [0.897, 9.667, 7.099], [4.027, 4.638, 1.623], [2.093, 8.674, 2.201], [3.74, 5.197, 6.483], [6.146, 3.534, 7.419], [8.756, 4.735, 6.975], [8.891, 3.129, 4.33], [8.415, 5.307, 2.812], [3.317, 0.465, 5.758], [4.334, 6.961, 4.389], [0.746, 1.74, 5.256], [4.826, 7.605, 6.952], [3.449, 10.023, 9.921], [1.138, 4.423, 5.832], [2.344, 2.446, 7.674], [2.539, 7.624, 5.94], [5.642, 9.59, 4.792], [5.735, 0.717, 7.442], [5.144, 2.273, 2.241], [0.674, 3.752, 2.726], [5.639, 2.157, 4.884], [6.007, 4.394, 10.041], [7.329, 9.826, 0.901], [0.959, 9.033, 4.368], [1.437, 5.455, 0.6], [3.906, 7.125, 0.771], [1.948, 2.822, 0.519], [6.417, 5.958, 8.014]], "Si": [[0.578, 8.975, 2.769], [0.963, 3.903, 1.1], [3.875, 6.724, 5.954], [0.592, 9.407, 8.761], [8.314, 6.904, 2.652], [6.308, 7.528, 7.621], [0.061, 5.379, 6.645]], "Y": [[7.159, 3.96, 5.439], [5.627, 0.31, 9.629], [9.056, 1.146, 0.494], [6.554, 0.646, 2.837], [3.457, 9.01, 4.089], [5.385, 6.321, 2.544], [8.0, 4.572, 9.158]]}}, "run_times": ["a learned potential's quench at 7 K/ps in LAMMPS, 4 melts to a run, 4 runs (399 atoms): 3,765 to 4,836 s each on 4 vCPUs (AMD EPYC).", "a learned potential's quench of 6 small cells in LAMMPS (79 atoms): 269 s on 4 vCPUs (AMD EPYC).", "r²SCAN relaxation, 6 runs (79 to 84 atoms): 19 to 48 s each on 16 vCPUs (AMD EPYC, Intel Xeon).", "r²SCAN single point, 6 runs (79 to 84 atoms): 5 to 12 s each on 16 vCPUs (AMD EPYC).", "HSE06 single point, 6 runs (79 to 84 atoms): 11 to 21 s each on 16 vCPUs (AMD EPYC, Intel Xeon)."]}